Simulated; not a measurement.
{"series": "Adsorption of F on the Cl-ended (100) faces of Si and Ge", "what_changes": "the share of Ge", "about": "These values are gathered from the members' own records, and the series may have further members that aren't given here. A pair of members is compared in the methods that have both. The methods disagree on it if two put it in opposite orders, each by more than any stated margin, and it's otherwise too close to tell if one is within that margin. Signs are counted likewise. A percentage is null where the mean size is within the margin. Agreement between methods doesn't show that they're right.", "quantities": [{"quantity": "adsorption energy, in eV", "methods_and_checks": ["Plane-wave PAW DFT, with one adsorbate in a periodic slab's cell. A learned potential proposed the poses, r²SCAN+rVV10 relaxed the best, and the other functionals took its lowest structure, which they relaxed again on metals and left as it was elsewhere, so another form may be lower in them. Each value is for the lowest structure found in which the adsorbate stays whole, counted from the clean slab and the free adsorbate, and is negative for binding. A member that reacted in every start, or in effect in its lowest structure, is missing. Reactions weren't searched for and no barrier was calculated, so a member with no remark on a lower product may be only metastable too. Members can also differ in their cell, as each one's coverage shows, and unlike surfaces in their slab's thickness and in how fully they're ended."], "members": [{"member": "Si(100)-(2×1), with one Cl on each dimer atom", "note": "0.8 per nm²; F bonded to the surface's Si at 1.61 Å, with 1 Si–Si bond of the slab opened, reaching below the outermost atoms; its class is unchecked against measurements", "r²SCAN+rVV10": -3.79, "rev-vdW-DF2": -3.86, "RPBE-D3": -3.51, "HSE06-D3": -3.57, "ωB97M-V": -3.69}, {"member": "Si₀.₅Ge₀.₅(100)-(2×1), with one Cl on each dimer atom", "note": "0.8 per nm²; F bonded to the surface's Si at 1.61 Å, with 1 Ge–Si bond of the slab opened, reaching below the outermost atoms; its class is unchecked against measurements", "r²SCAN+rVV10": -4.04, "rev-vdW-DF2": -4.16, "RPBE-D3": -3.79, "HSE06-D3": -3.79, "ωB97M-V": -4.0}, {"member": "Ge(100)-(2×1), with one Cl on each dimer atom", "note": "0.8 per nm²; F bonded to the surface's Ge at 1.77 Å, with 1 Ge–Ge bond of the slab opened, reaching below the outermost atoms; its class is unchecked against measurements", "r²SCAN+rVV10": -3.31, "rev-vdW-DF2": -3.46, "RPBE-D3": -3.14, "HSE06-D3": -3.05, "ωB97M-V": -3.26}], "agreement": {"margin": 0.05, "all methods": {"on_each_member's_sign": {"agree": 3, "disagree": 0}, "on_each_pair's_order": {"agree": 3, "disagree": 0}}, "rev-vdW-DF2 against r²SCAN+rVV10": {"on_each_member's_sign": {"agree": 3, "disagree": 0}, "on_each_pair's_order": {"agree": 3, "disagree": 0}, "mean_difference": -0.113, "mean_absolute_difference_as_percent_of_the_mean_size": 3.1, "mean_absolute_difference_in_changes_between_members_as_percent_of_their_mean_size": 11.0}, "RPBE-D3 against r²SCAN+rVV10": {"on_each_member's_sign": {"agree": 3, "disagree": 0}, "on_each_pair's_order": {"agree": 3, "disagree": 0}, "mean_difference": 0.233, "mean_absolute_difference_as_percent_of_the_mean_size": 6.3, "mean_absolute_difference_in_changes_between_members_as_percent_of_their_mean_size": 15.1}, "HSE06-D3 against r²SCAN+rVV10": {"on_each_member's_sign": {"agree": 3, "disagree": 0}, "on_each_pair's_order": {"agree": 3, "disagree": 0}, "mean_difference": 0.243, "mean_absolute_difference_as_percent_of_the_mean_size": 6.6, "mean_absolute_difference_in_changes_between_members_as_percent_of_their_mean_size": 5.5}, "ωB97M-V against r²SCAN+rVV10": {"on_each_member's_sign": {"agree": 3, "disagree": 0}, "on_each_pair's_order": {"agree": 3, "disagree": 0}, "mean_difference": 0.0633, "mean_absolute_difference_as_percent_of_the_mean_size": 1.7, "mean_absolute_difference_in_changes_between_members_as_percent_of_their_mean_size": 8.2}}}]}